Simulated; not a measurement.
{"series": "Adsorption of Hacac on bare HfO₂, beyond DFT", "what_changes": "its form and face", "about": "These values are gathered from the members' own records, and the series may have further members that aren't given here. A pair of members is compared in the methods that have both. The methods disagree on it if two put it in opposite orders, each by more than any stated margin, and it's otherwise too close to tell if one is within that margin. Signs are counted likewise. A percentage is null where the mean size is within the margin. Agreement between methods doesn't show that they're right.", "quantities": [{"quantity": "adsorption energy, in eV", "methods_and_checks": ["Plane-wave PAW DFT, with one adsorbate in a periodic slab's cell. A learned potential proposed the poses, r²SCAN+rVV10 relaxed the best, and the other functionals took its lowest structure, which they relaxed again on metals and left as it was elsewhere, so another form may be lower in them. Each value is for the lowest structure found in which the adsorbate stays whole, counted from the clean slab and the free adsorbate, and is negative for binding. A member that reacted in every start, or in effect in its lowest structure, is missing. Reactions weren't searched for and no barrier was calculated, so a member with no remark on a lower product may be only metastable too. Members can also differ in their cell, as each one's coverage shows, and unlike surfaces in their slab's thickness and in how fully they're ended. The methods beyond DFT are single points on r²SCAN+rVV10's structures. The RPA takes the whole slab and PBEsol's orbitals, and rSE adds renormalised single excitations. A CCSD(T)-corrected value is RPA+rSE's on the slab, or failing that r²SCAN+rVV10's, plus CCSD(T)'s difference from it on a capped cluster."], "members": [{"member": "bare monoclinic HfO₂(-111)", "note": "0.8 per nm²; O bonded to the surface's Hf at 2.23 Å; the search also met a lower product of a reaction, at -2.88 eV in r²SCAN+rVV10; in RPA+rSE its class is unchecked against measurements", "RPA+rSE": -2.24, "RPA": -2.04, "r²SCAN+rVV10": -2.18, "rev-vdW-DF2": -1.72, "RPBE-D3": -1.23, "HSE06-D3": -2.23, "ωB97M-V": -2.46}, {"member": "bare monoclinic HfO₂(001)", "note": "0.9 per nm²; O bonded to the surface's Hf at 2.00 Å, with 1 Hf–O bond of the slab opened; counted from a metastable form of the clean slab; the search also met a lower product of a reaction, at -4.17 eV in r²SCAN+rVV10; in RPA+rSE its class is unchecked against measurements", "RPA+rSE": -2.86, "RPA": -2.81, "r²SCAN+rVV10": -2.82, "rev-vdW-DF2": -2.3, "RPBE-D3": -1.81, "HSE06-D3": -2.95, "ωB97M-V": -3.05}], "agreement": {"margin": 0.05, "all methods": {"on_each_member's_sign": {"agree": 2, "disagree": 0}, "on_each_pair's_order": {"agree": 1, "disagree": 0}}, "RPA against RPA+rSE": {"on_each_member's_sign": {"agree": 2, "disagree": 0}, "on_each_pair's_order": {"agree": 1, "disagree": 0}, "mean_difference": 0.125, "mean_absolute_difference_as_percent_of_the_mean_size": 4.9, "mean_absolute_difference_in_changes_between_members_as_percent_of_their_mean_size": 24.2}, "r²SCAN+rVV10 against RPA+rSE": {"on_each_member's_sign": {"agree": 2, "disagree": 0}, "on_each_pair's_order": {"agree": 1, "disagree": 0}, "mean_difference": 0.05, "mean_absolute_difference_as_percent_of_the_mean_size": 2.0, "mean_absolute_difference_in_changes_between_members_as_percent_of_their_mean_size": 3.2}, "rev-vdW-DF2 against RPA+rSE": {"on_each_member's_sign": {"agree": 2, "disagree": 0}, "on_each_pair's_order": {"agree": 1, "disagree": 0}, "mean_difference": 0.54, "mean_absolute_difference_as_percent_of_the_mean_size": 21.2, "mean_absolute_difference_in_changes_between_members_as_percent_of_their_mean_size": 6.5}, "RPBE-D3 against RPA+rSE": {"on_each_member's_sign": {"agree": 2, "disagree": 0}, "on_each_pair's_order": {"agree": 1, "disagree": 0}, "mean_difference": 1.03, "mean_absolute_difference_as_percent_of_the_mean_size": 40.4, "mean_absolute_difference_in_changes_between_members_as_percent_of_their_mean_size": 6.5}, "HSE06-D3 against RPA+rSE": {"on_each_member's_sign": {"agree": 2, "disagree": 0}, "on_each_pair's_order": {"agree": 1, "disagree": 0}, "mean_difference": -0.04, "mean_absolute_difference_as_percent_of_the_mean_size": 2.0, "mean_absolute_difference_in_changes_between_members_as_percent_of_their_mean_size": 16.1}, "ωB97M-V against RPA+rSE": {"on_each_member's_sign": {"agree": 2, "disagree": 0}, "on_each_pair's_order": {"agree": 1, "disagree": 0}, "mean_difference": -0.205, "mean_absolute_difference_as_percent_of_the_mean_size": 8.0, "mean_absolute_difference_in_changes_between_members_as_percent_of_their_mean_size": 4.8}}}]}